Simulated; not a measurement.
{"material": "Fd-3m Ge(110) on F-43m InSb(110)", "family": "junctions of semiconductors and insulators", "design": {"substrate": "InSb", "film": "Ge", "fit": 1}, "method": "One abrupt interface between two stoichiometric slabs in vacuum, at 0 K, with the film strained to the substrate. Indices are on the axes of each space group's standard setting. Each crystal was relaxed beforehand in r²SCAN+rVV10 in VASP. The learned potential PET-MAD ranked its faces and endings, and with D3 chose the arrangement, and but for magnetic metals and some other magnets set the film's thinning and inner displacements and each slab's far face, which DFT holds as they are. r²SCAN+rVV10 in our DFT code (PAW, 480 eV, dipole correction) relaxed up to 6 Å on each side of the interface, and the same atoms of each slab alone, for up to three pairs of endings. The values are those of the pair with the highest work of separation less the cost of its two cuts, which is the potential's less what the bare slabs gain in DFT. Band edges are those of the unstrained bulk crystals in HSE06, plus any spin–orbit shift from r²SCAN in VASP, lined up by the atoms' potentials in each slab's middle, and followed to the interface along any field there.", "check_against_measurements": {"summary": "The valence offsets were compared with published measurements on 103 pairs, whatever face was measured, and the conduction offsets on 40, many of them derived from measured gaps. They were 0.91 and 0.93 eV off (root mean square). Half of the valence offsets were within 0.38 eV, but 19 missed by over 1 eV, and the worst by 3.9 eV. Sorted afterwards, those with a face that is said to be made neutral by a partly filled plane, or with a warning of a field, did no better than predicting no change, and those with a gap of over 6 eV were about 1.2 eV off. The work and the dipole are unchecked. About a fifth of the library was added after this comparison: most of its magnets, ordered alloys and semimetals, every crystal of over 24 atoms, and those with Pr, Nd or a noble gas.", "properties": {"valence offset": {"bar": "missed, with a mean error in a change of 0.92 eV, against a bar of 0.35 and 1.76 for predicting no change", "least_change_taken_as_resolved": "0.95 eV"}, "conduction offset": {"bar": "missed, with a mean error in a change of 0.70 eV, against a bar of 0.35 and 1.42 for predicting no change", "least_change_taken_as_resolved": "0.95 eV"}}}, "known_limit": "Our DFT code often warns that a k-mesh, which is shifted off Γ, lacks the crystal's symmetry. For 107 bulk crystals with that warning, the HSE06 gaps were within 0.1 eV of VASP's. Its effect on the slabs is untested.", "warnings": ["Nothing tests how far the two crystals would react in time, or whether this interface could be grown. Other faces, endings or oxygen contents can give very different values."], "caution": "Some of these results are doubtful; see the notes after them.", "substrate": {"formula": "InSb", "space_group": "F-43m", "lattice_lengths_A": [6.528, 6.528, 6.528], "face": "(110)", "cells_in_the_ending": 1, "outer_planes_before_relaxing": "InSb, InSb at 2.3 Å", "on_the_relaxed_bare_face": "each element's outermost atom lies at a depth of 0.0 Å for Sb and 0.8 Å for In", "hse06_gap_eV": 0.09, "r2scan_rvv10_gap_without_spin_orbit_coupling_eV": 0.09, "spin_orbit_coupling_included": true, "bare_ionisation_energy_eV": 4.59, "bare_electron_affinity_eV": 4.5}, "film": {"formula": "Ge", "space_group": "Fd-3m", "lattice_lengths_A": [5.658, 5.658, 5.658], "face": "(110)", "cells_in_the_ending": 1, "outer_planes_before_relaxing": "Ge₂, Ge₂ at 2.0 Å", "note": "The lattice lengths are the unstrained crystal's, and the bare levels the strained film's.", "hse06_gap_eV": 0.67, "r2scan_rvv10_gap_without_spin_orbit_coupling_eV": 0.44, "spin_orbit_coupling_included": true, "bare_ionisation_energy_eV": 4.75, "bare_electron_affinity_eV": 4.08}, "fit": "4 cells of Ge(110) on 3 of InSb(110), with [1-10] along [1-1-2], in 90.4 Å² and 156 atoms; the film is strained by −0.1% and −0.1% in the plane and +0.2% along its normal", "values": {"valence_offset_eV": 0.41, "conduction_offset_eV": 0.99, "work_of_separation_J_per_m2": 1.17, "shortest_distance_across_A": 2.59, "interface_dipole_eV": 0.57, "alignment": "a broken gap (type III), with the lower conduction edge in InSb and the higher valence edge in Ge"}, "standard_errors": {"valence_offset_eV": 0.2, "conduction_offset_eV": 0.2, "interface_dipole_eV": 0.2}, "definitions": {"valence_offset_eV": "The film's valence edge less the substrate's.", "conduction_offset_eV": "The film's conduction edge less the substrate's.", "work_of_separation_J_per_m2": "The energy to part the interface into two relaxed slabs, with the film still strained.", "shortest_distance_across_A": "The shortest distance between an atom of the substrate and one of the film.", "interface_dipole_eV": "How far joining raises the film's levels against the substrate's, from where a common vacuum level puts them.", "standard_errors": "Rough allowances for tied endings, a field in a slab, charge in r²SCAN's bands or a semimetal's gap on the k-mesh. They aren't statistical, and leave out the method's own error."}, "search": ["the learned potential PET-MAD, with D3's dispersion, relaxed 32 placings, and has a work of separation of 1.20 J/m² for this one", "InSb ends, before relaxing and in one cell of its face, in InSb, InSb at 2.3 Å", "Ge ends, before relaxing and in one cell of its face, in Ge₂, Ge₂ at 2.0 Å", "the far face of Ge, away from the interface, is capped with hydrogen, which the count of atoms includes"], "other_endings": [], "bonding": "shortest distance across 2.59 Å (Ge–In, the film's atom first); contacts within 1.17 times their covalent radii and 0.7 Å of both atoms' shortest: Ge–In 4.4 per nm² at 2.59–2.76 Å, Ge–Sb 4.4 per nm² at 2.63–2.83 Å", "structure": {"cell_A": [[4.616, 6.528, 0.0], [-9.231, 6.528, 0.0], [0.0, 0.0, 57.6]], "symbols": "In Sb In Sb In Sb In Sb In Sb In Sb In Sb In Sb In Sb In Sb In Sb In Sb In Sb In Sb In Sb In Sb In Sb In Sb In Sb In Sb In Sb In Sb In Sb In Sb In Sb In Sb In Sb In Sb In Sb In Sb Ge Ge Ge Ge Ge Ge Ge Ge Ge Ge Ge Ge Ge Ge Ge Ge Ge Ge Ge Ge Ge Ge H H Ge Ge Ge Ge Ge Ge Ge Ge Ge Ge Ge Ge Ge Ge Ge Ge Ge Ge Ge Ge Ge Ge H H Ge Ge Ge Ge Ge Ge Ge Ge Ge Ge Ge Ge Ge Ge Ge Ge Ge Ge Ge Ge Ge Ge H H Ge Ge Ge Ge Ge Ge Ge Ge Ge Ge Ge Ge Ge Ge Ge Ge Ge Ge Ge Ge Ge Ge H H", "substrate_atoms": 60, "positions_from_the_learned_potential_A": [[-2.31, 10.26, 7.34], [-4.62, 11.63, 6.52], [-4.61, 6.47, 9.02], [-2.3, 8.11, 9.12], [-2.31, 9.79, 11.39], [-4.62, 11.42, 11.39], [-4.62, 6.53, 13.7], [-2.31, 8.16, 13.7], [-2.31, 9.79, 16.01], [-4.62, 11.42, 16.01], [-4.62, 6.53, 18.32], [-2.31, 8.16, 18.32], [-2.31, 9.79, 20.62], [-4.62, 11.42, 20.62], [-4.62, 6.53, 22.93], [-2.31, 8.16, 22.93], [-2.29, 9.74, 25.36], [-4.61, 11.34, 25.16], [-4.58, 6.03, 27.92], [-2.36, 8.33, 27.92], [2.3, 3.73, 7.34], [0.0, 5.1, 6.52], [-4.61, 13.0, 9.02], [-6.92, 8.11, 9.12], [2.31, 3.26, 11.39], [-0.0, 4.9, 11.39], [0.0, 0.0, 13.7], [-6.92, 8.16, 13.7], [-6.92, 9.79, 16.01], [-0.0, 4.9, 16.01], [0.0, 0.0, 18.32], [-6.92, 8.16, 18.32], [2.31, 3.26, 20.62], [-0.0, 4.9, 20.62], [0.0, 0.0, 22.93], [-6.92, 8.16, 22.93], [2.3, 3.29, 25.19], [-0.04, 4.81, 25.11], [-4.61, 12.95, 27.42], [-6.86, 7.95, 27.25], [-2.31, 3.73, 7.34], [-4.62, 5.1, 6.52], [0.01, 6.47, 9.02], [2.31, 8.11, 9.12], [-2.31, 3.26, 11.39], [-4.62, 4.9, 11.39], [0.0, 6.53, 13.7], [-2.31, 1.63, 13.7], [-2.31, 3.26, 16.01], [-4.62, 4.9, 16.01], [0.0, 6.53, 18.32], [2.31, 8.16, 18.32], [-2.31, 3.26, 20.62], [-4.62, 4.9, 20.62], [0.0, 6.53, 22.93], [-2.31, 1.63, 22.93], [-2.39, 3.29, 25.17], [-4.63, 4.91, 25.31], [0.11, 6.45, 27.31], [-2.22, 1.6, 27.4], [-0.03, 5.9, 49.83], [-2.31, 5.06, 49.83], [-3.48, 5.89, 47.86], [-3.48, 8.34, 47.86], [-0.02, 5.89, 45.85], [-2.33, 5.07, 45.85], [-3.48, 5.89, 43.85], [1.14, 5.07, 43.85], [-0.02, 5.89, 41.85], [-2.33, 5.07, 41.85], [-3.48, 5.89, 39.84], [-3.48, 8.34, 39.84], [-0.02, 5.89, 37.84], [-2.33, 5.07, 37.84], [-3.48, 5.89, 35.83], [1.14, 5.07, 35.83], [0.06, 5.85, 33.78], [-2.25, 5.05, 33.86], [-3.46, 5.87, 31.92], [-3.48, 8.33, 31.96], [-0.29, 5.83, 29.81], [-2.65, 5.11, 29.74], [0.71, 5.37, 51.08], [-3.06, 5.58, 51.08], [-4.65, 9.16, 49.83], [-6.93, 8.32, 49.83], [1.14, 2.62, 47.86], [1.14, 5.07, 47.86], [-4.63, 9.15, 45.85], [-6.94, 8.34, 45.85], [1.14, 2.62, 43.85], [-3.48, 8.34, 43.85], [-4.63, 9.15, 41.85], [-6.94, 8.34, 41.85], [1.14, 2.62, 39.84], [1.14, 5.07, 39.84], [-4.63, 9.15, 37.84], [-6.94, 8.34, 37.84], [1.14, 2.62, 35.83], [-3.48, 8.34, 35.83], [-4.72, 9.17, 33.86], [-7.03, 8.37, 33.76], [1.13, 2.64, 31.64], [1.15, 5.08, 31.68], [-4.3, 9.22, 29.82], [-6.61, 8.29, 29.84], [-3.91, 8.64, 51.08], [1.56, 2.32, 51.08], [-2.34, 2.63, 49.83], [-0.01, 8.32, 49.83], [-1.17, 9.15, 47.86], [-5.79, 5.07, 47.86], [-2.32, 2.62, 45.85], [-0.02, 8.34, 45.85], [-1.17, 9.15, 43.85], [-1.17, 1.81, 43.85], [-2.32, 2.62, 41.85], [-0.02, 8.34, 41.85], [-1.17, 9.15, 39.84], [-5.79, 5.07, 39.84], [-2.32, 2.62, 37.84], [-0.02, 8.34, 37.84], [-1.17, 9.15, 35.83], [-1.17, 1.81, 35.83], [-2.26, 2.6, 33.77], [0.05, 8.29, 33.88], [-1.24, 9.18, 32.05], [-5.73, 5.07, 32.03], [-2.72, 2.65, 29.77], [-0.43, 8.29, 29.98], [-1.6, 2.11, 51.08], [-0.75, 8.85, 51.08], [-6.96, 5.9, 49.83], [-4.62, 11.59, 49.83], [3.44, 5.89, 47.86], [-1.17, 1.81, 47.86], [-6.94, 5.89, 45.85], [-4.64, 11.6, 45.85], [3.44, 5.89, 43.85], [-5.79, 5.07, 43.85], [-6.94, 5.89, 41.85], [-4.63, 11.6, 41.85], [3.44, 5.89, 39.84], [-1.17, 1.81, 39.84], [-6.94, 5.89, 37.84], [-4.63, 11.6, 37.84], [3.44, 5.89, 35.83], [-5.79, 5.07, 35.83], [-7.0, 5.93, 33.89], [-4.69, 11.63, 33.79], [3.51, 5.86, 31.65], [-1.23, 1.8, 31.63], [-6.55, 5.81, 29.91], [-4.32, 11.67, 29.71], [-6.22, 5.37, 51.08], [3.87, 5.58, 51.08]], "relaxed_positions_A": [[-2.31, 10.26, 7.34], [-4.62, 11.63, 6.52], [-4.61, 6.47, 9.02], [-2.3, 8.11, 9.12], [-2.31, 9.79, 11.39], [-4.62, 11.42, 11.39], [-4.62, 6.53, 13.7], [-2.31, 8.16, 13.7], [-2.31, 9.79, 16.01], [-4.62, 11.42, 16.01], [-4.62, 6.53, 18.32], [-2.31, 8.16, 18.32], [-2.31, 9.79, 20.62], [-4.62, 11.42, 20.62], [-4.62, 6.53, 22.93], [-2.31, 8.16, 22.93], [-2.34, 9.72, 25.4], [-4.66, 11.33, 25.12], [-4.56, 5.91, 28.01], [-2.55, 8.34, 27.99], [2.3, 3.73, 7.34], [0.0, 5.1, 6.52], [-4.61, 13.0, 9.02], [-6.92, 8.11, 9.12], [2.31, 3.26, 11.39], [0.0, 4.9, 11.39], [0.0, 0.0, 13.7], [-6.92, 8.16, 13.7], [-6.92, 9.79, 16.01], [0.0, 4.9, 16.01], [0.0, 0.0, 18.32], [-6.92, 8.16, 18.32], [2.31, 3.26, 20.62], [0.0, 4.9, 20.62], [0.0, 0.0, 22.93], [-6.92, 8.16, 22.93], [2.21, 3.3, 25.17], [-0.12, 4.86, 25.14], [-4.5, 12.91, 27.4], [-6.78, 7.97, 27.22], [-2.31, 3.73, 7.34], [-4.62, 5.1, 6.52], [0.01, 6.47, 9.02], [2.31, 8.11, 9.12], [-2.31, 3.26, 11.39], [-4.62, 4.9, 11.39], [0.0, 6.53, 13.7], [-2.31, 1.63, 13.7], [-2.31, 3.26, 16.01], [-4.62, 4.9, 16.01], [0.0, 6.53, 18.32], [2.31, 8.16, 18.32], [-2.31, 3.26, 20.62], [-4.62, 4.9, 20.62], [0.0, 6.53, 22.93], [-2.31, 1.63, 22.93], [-2.47, 3.28, 25.18], [-4.7, 4.92, 25.33], [0.64, 6.08, 27.49], [-2.08, 1.61, 27.41], [-0.03, 5.88, 49.82], [-2.31, 5.04, 49.82], [-3.47, 5.87, 47.84], [-3.47, 8.32, 47.84], [-0.01, 5.87, 45.84], [-2.32, 5.06, 45.84], [-3.47, 5.87, 43.83], [1.14, 5.06, 43.83], [-0.01, 5.87, 41.83], [-2.32, 5.06, 41.83], [-3.47, 5.87, 39.82], [-3.47, 8.32, 39.82], [-0.01, 5.87, 37.82], [-2.32, 5.06, 37.82], [-3.47, 5.87, 35.81], [1.14, 5.06, 35.81], [0.06, 5.84, 33.79], [-2.25, 5.06, 33.84], [-3.45, 5.85, 31.89], [-3.48, 8.32, 31.93], [-0.31, 5.81, 29.88], [-2.64, 5.02, 29.73], [0.71, 5.36, 51.06], [-3.05, 5.57, 51.06], [-4.64, 9.14, 49.82], [-6.92, 8.31, 49.82], [1.14, 2.61, 47.84], [1.14, 5.06, 47.84], [-4.63, 9.13, 45.84], [-6.94, 8.32, 45.84], [1.14, 2.61, 43.83], [-3.47, 8.32, 43.83], [-4.63, 9.13, 41.83], [-6.94, 8.32, 41.83], [1.14, 2.61, 39.82], [1.14, 5.06, 39.82], [-4.63, 9.13, 37.82], [-6.94, 8.32, 37.82], [1.14, 2.61, 35.81], [-3.47, 8.32, 35.81], [-4.71, 9.15, 33.85], [-7.02, 8.34, 33.76], [1.12, 2.62, 31.64], [1.15, 5.06, 31.72], [-4.33, 9.28, 29.84], [-6.61, 8.3, 29.83], [-3.9, 8.62, 51.06], [1.56, 2.3, 51.06], [-2.34, 2.62, 49.82], [0.0, 8.31, 49.82], [-1.17, 9.13, 47.84], [-5.78, 5.06, 47.84], [-2.32, 2.61, 45.84], [-0.01, 8.32, 45.84], [-1.16, 9.13, 43.83], [-1.17, 1.79, 43.83], [-2.32, 2.61, 41.83], [-0.01, 8.32, 41.83], [-1.16, 9.13, 39.82], [-5.78, 5.06, 39.82], [-2.32, 2.61, 37.82], [-0.01, 8.32, 37.82], [-1.16, 9.13, 35.81], [-1.17, 1.79, 35.81], [-2.27, 2.61, 33.77], [0.06, 8.28, 33.86], [-1.22, 9.15, 32.0], [-5.73, 5.05, 32.0], [-2.71, 2.58, 29.79], [-0.45, 8.27, 29.88], [-1.59, 2.09, 51.06], [-0.74, 8.83, 51.06], [-6.95, 5.88, 49.82], [-4.62, 11.57, 49.82], [3.45, 5.87, 47.84], [-1.17, 1.79, 47.84], [-6.93, 5.87, 45.84], [-4.63, 11.58, 45.84], [3.45, 5.87, 43.83], [-5.78, 5.06, 43.83], [-6.93, 5.87, 41.83], [-4.63, 11.58, 41.83], [3.45, 5.87, 39.82], [-1.17, 1.79, 39.82], [-6.93, 5.87, 37.82], [-4.63, 11.58, 37.82], [3.45, 5.87, 35.81], [-5.78, 5.06, 35.81], [-6.99, 5.9, 33.87], [-4.68, 11.59, 33.78], [3.5, 5.86, 31.68], [-1.24, 1.78, 31.67], [-6.57, 5.82, 29.9], [-4.33, 11.71, 29.74], [-6.21, 5.36, 51.06], [3.87, 5.57, 51.06]], "largest_force_eV_per_A": 0.032}, "notes_on_the_results": {"warnings": ["r²SCAN inverts InSb's bands, at least with spin–orbit coupling, so its shifts are those of its p and s levels at Γ, which were told apart once beforehand. Its edges are less sure for that.", "Alone, the slab of Ge has states deep in its gap, as a face that isn't fully reconstructed does. Its bare levels, the dipole and the work may therefore be far from a real surface's, and so may the line-up where the crystals hardly bond.", "In r²SCAN's narrower gaps the two crystals' bands overlap, so charge that passes between them may make the offsets too small."]}, "run_times": ["structure search with the learned potential PET-MAD and D3 (156 atoms): 231 s on 16 vCPUs (AMD EPYC).", "r²SCAN+rVV10 potentials and edges of a bulk crystal in our DFT code, 2 runs (2 atoms): 3 to 5 s each on 16 vCPUs (AMD EPYC).", "HSE06 band edges of a bulk crystal in our DFT code, 2 runs (2 atoms): 4 to 6 s each on 16 vCPUs (AMD EPYC).", "r²SCAN+rVV10 relaxation of a slab in our DFT code, 3 runs (60 to 156 atoms): 88 to 612 s each on 16 vCPUs (AMD EPYC).", "r²SCAN+rVV10 single point of a slab in our DFT code, 3 runs (60 to 156 atoms): 59 to 259 s each on 16 vCPUs (AMD EPYC)."]}